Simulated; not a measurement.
{"formula": "BaS2O7", "space_group": "P-1", "property": "Bader charges", "method": {"name": "r²SCAN, with Bader's analysis of the density", "program": "our DFT code", "known_error": "In our tests on over 100 crystals, our DFT code's and VASP's mean charges of an element differed by 0.01 e in the median, and by about 0.3 e at most, in perchlorates, where our DFT code's match a calculation with all the electrons."}, "notes": ["Sites are numbered by element in the order of the structure's list, and are given only where an element's atoms differ by 0.05 e or more.", "A Bader charge is not an oxidation state: in a salt it's usually smaller, and in an alloy it also counts how the atoms share the space.", "Our own script averages the atoms' charges, and gives any maximum of the density on a bond between two like atoms of a non-metal or metalloid to those atoms.", "The remaining notes are on the crystal's structure and ground state.", "The gap in r²SCAN is typically 20 to 30% too narrow, by our tests."], "caution": "The crystal's structure or ground state is in some doubt; see the notes after the results.", "structure": {"cell": {"a": 5.202, "b": 8.038, "c": 10.257, "alpha": 99.65, "beta": 103.44, "gamma": 108.95}, "sites": [["Ba", "1a", 0, 0, 0], ["Ba", "1h", 0.5, 0.5, 0.5], ["S", "2i", -0.007, 0.6942, 0.2783], ["S", "2i", 0.1703, 0.6917, 0.7803], ["O", "2i", 0.0018, 0.8039, 0.18], ["O", "2i", 0.195, 0.2939, 0.6408], ["O", "2i", -0.1075, 0.7036, 0.7744], ["O", "2i", 0.1736, 0.5161, 0.8345], ["O", "2i", 0.2658, 0.6976, 0.3536], ["O", "2i", 0.2116, 0.6646, 0.6448], ["O", "2i", 0.3993, 0.8399, 0.8903]], "relaxed_in": "r²SCAN", "starting_structure": "a guess, made by putting other elements into another crystal's structure, and relaxing or resizing it with learned potentials"}, "values": {"mean_charges_e": {"Ba": 1.77, "S": 3.99, "O": -1.39}, "charges_of_unlike_sites_e": {"O1": -1.42, "O2": -1.4, "O3": -1.42, "O4": -1.26, "O5": -1.4, "O6": -1.41, "O7": -1.42}, "mean_basin_volumes_Å3": {"Ba": 25.7, "S": 3.8, "O": 17.2}}, "ground_state": {"method": "r²SCAN", "program": "our DFT code", "energy_above_hull_meV_per_atom": 14, "magnetic_order": "none"}, "notes_on_the_results": {"notes": ["The basins leave out 19% of the cell, where the density is under 0.001 electrons per bohr³.", "The remaining notes are on the crystal's structure and ground state.", "The crystal's relaxation moved far from the starting structure."]}, "run_times": {"this_property": ["Our DFT code, r²SCAN single point with Bader charges (20 atoms, 120 k-points): 17 s on 16 vCPUs (AMD EPYC)."]}}